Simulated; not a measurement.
{"formula": "Ca3V2O3S4", "space_group": "P6_3", "property": "phonon spectrum", "method": {"name": "harmonic phonons by finite displacements in r²SCAN", "program": "The DFT code for the forces and phonopy 4.13 for the interpolation, with our own scripts for the force constants and sums", "known_error": "In our tests of r²SCAN on magnetic insulators, mostly with a U, the highest optical frequency at Γ, without any longitudinal shift, was typically 1% from the measured one and at worst 35% (17 crystals), and the entropy, which lacks the spins' part, up to 22% too low (4)."}, "notes": ["The force constants are from frozen waves at 8 distinct wavevectors, on a superlattice that is at least 11 Å across. The softest waves were calculated again with more k-points.", "Its magnetic state has less symmetry than its space group, as has any distortion that comes with it, which can split modes, and where it makes two kinds of one named point, the softer is listed.", "The sums over the modes are given whether or not the crystal survives to each temperature, and leave out anharmonicity, thermal expansion and the spins' part.", "An instability between the calculated wavevectors could be missed, as could a weak one to a uniform strain.", "The Debye temperature is that of a Debye spectrum with the same mean frequency, and can lie far from the usual one, which rests on the sound waves.", "Wavevectors q are in the reciprocal axes of the conventional cell.", "The remaining notes are on the crystal's structure and ground state.", "r²SCAN can choose the wrong magnetic order, or give one to a crystal that really has none."], "caution": "Some of these results are doubtful; see the notes after them.", "values": {"has_imaginary_modes": null, "highest_frequency_cm-1": 850, "optical_frequencies_at_gamma_cm-1": [42, 69, 82, 87, 93, 102, 103, 118, 120, 122, 123, 125, 128, 138, 147, 151, 153, 153, 164, 164, 174, 178, 181, 185, 188, 195, 196, 196, 202, 212, 218, 219, 233, 233, 236, 239, 244, 248, 253, 258, 261, 262, 263, 265, 269, 271, 276, 280, 283, 291, 294, 326, 328, 332, 338, 380, 396, 397, 399, 417, 419, 467, 472, 816, 817, 834, 839, 841, 843], "frequencies_at_zone_boundary_cm-1": {"M": [14, 41, 49, 54, 67, 76, 79, 90, 97, 103, 112, 121, 126, 128, 130, 130, 142, 143, 148, 151, 155, 165, 168, 168, 171, 182, 187, 191, 196, 197, 201, 203, 207, 214, 214, 220, 224, 234, 238, 240, 244, 245, 248, 255, 264, 267, 270, 270, 280, 281, 284, 288, 289, 301, 312, 335, 340, 352, 384, 389, 398, 403, 412, 414, 468, 470, 817, 832, 835, 836, 839, 844], "A": [63, 63, 78, 78, 82, 82, 106, 106, 108, 108, 121, 121, 125, 125, 128, 128, 146, 146, 152, 152, 154, 154, 158, 158, 169, 169, 178, 178, 193, 193, 197, 197, 213, 213, 225, 225, 227, 227, 231, 231, 250, 250, 260, 260, 268, 268, 271, 271, 277, 277, 283, 283, 308, 308, 311, 311, 312, 312, 364, 364, 402, 402, 407, 407, 502, 502, 832, 832, 833, 833, 847, 847], "L": [66, 66, 74, 74, 85, 85, 95, 95, 99, 99, 118, 118, 127, 127, 140, 140, 143, 143, 151, 151, 161, 161, 164, 164, 173, 173, 181, 181, 190, 190, 196, 196, 205, 205, 220, 220, 226, 226, 236, 236, 250, 250, 253, 253, 267, 267, 275, 275, 279, 279, 283, 283, 304, 304, 313, 313, 320, 320, 361, 361, 403, 403, 406, 406, 501, 501, 832, 832, 833, 833, 850, 850]}, "dispersion_cm-1": {"(ζ, 0, 0)": {"ζ = 0": [0, 0, 0, 42, 69, 82, 87, 93, 102, 103, 118, 120, 122, 123, 125, 128, 138, 147, 151, 153, 153, 164, 164, 174, 178, 181, 185, 188, 195, 196, 196, 202, 212, 218, 219, 233, 233, 236, 239, 244, 248, 253, 258, 261, 262, 263, 265, 269, 271, 276, 280, 283, 291, 294, 326, 328, 332, 338, 380, 396, 397, 399, 417, 419, 467, 472, 816, 817, 834, 839, 841, 843], "ζ = 1/4*": [21, 26, 41, 53, 65, 74, 87, 90, 94, 102, 116, 119, 123, 124, 129, 137, 140, 147, 149, 152, 155, 160, 165, 169, 175, 180, 184, 186, 195, 197, 200, 206, 210, 217, 218, 222, 228, 234, 240, 243, 244, 252, 253, 259, 264, 267, 268, 270, 275, 280, 283, 284, 292, 296, 315, 331, 339, 346, 381, 393, 397, 400, 414, 417, 467, 471, 816, 824, 835, 839, 841, 844], "ζ = 1/2": [36, 40, 50, 54, 71, 76, 80, 90, 99, 103, 113, 120, 122, 126, 129, 129, 142, 142, 144, 150, 158, 160, 167, 167, 171, 179, 183, 191, 196, 198, 202, 205, 209, 213, 215, 220, 221, 234, 237, 240, 242, 252, 252, 258, 264, 266, 269, 272, 279, 281, 282, 289, 289, 302, 312, 332, 340, 355, 385, 388, 398, 402, 411, 414, 468, 470, 816, 832, 837, 838, 840, 843]}, "(ζ, ζ, 0)": {"ζ = 0": [0, 0, 0, 42, 69, 82, 87, 93, 102, 103, 118, 120, 122, 123, 125, 128, 138, 147, 151, 153, 153, 164, 164, 174, 178, 181, 185, 188, 195, 196, 196, 202, 212, 218, 219, 233, 233, 236, 239, 244, 248, 253, 258, 261, 262, 263, 265, 269, 271, 276, 280, 283, 291, 294, 326, 328, 332, 338, 380, 396, 397, 399, 417, 419, 467, 472, 816, 817, 834, 839, 841, 843], "ζ = 1/3*": [38, 50, 52, 58, 63, 70, 75, 96, 103, 111, 112, 123, 125, 126, 127, 130, 132, 144, 145, 149, 151, 159, 166, 168, 179, 180, 186, 190, 193, 200, 201, 204, 205, 213, 217, 219, 226, 233, 234, 239, 244, 246, 253, 256, 261, 267, 270, 272, 276, 282, 283, 286, 298, 299, 309, 340, 346, 349, 386, 387, 398, 406, 407, 414, 469, 469, 818, 833, 835, 838, 839, 844], "ζ = 1/2": [14, 41, 49, 54, 67, 76, 79, 90, 97, 103, 112, 121, 126, 128, 130, 130, 142, 143, 148, 151, 155, 165, 168, 168, 171, 182, 187, 191, 196, 197, 201, 203, 207, 214, 214, 220, 224, 234, 238, 240, 244, 245, 248, 255, 264, 267, 270, 270, 280, 281, 284, 288, 289, 301, 312, 335, 340, 352, 384, 389, 398, 403, 412, 414, 468, 470, 817, 832, 835, 836, 839, 844]}, "(0, 0, ζ)": {"ζ = 0": [0, 0, 0, 42, 69, 82, 87, 93, 102, 103, 118, 120, 122, 123, 125, 128, 138, 147, 151, 153, 153, 164, 164, 174, 178, 181, 185, 188, 195, 196, 196, 202, 212, 218, 219, 233, 233, 236, 239, 244, 248, 253, 258, 261, 262, 263, 265, 269, 271, 276, 280, 283, 291, 294, 326, 328, 332, 338, 380, 396, 397, 399, 417, 419, 467, 472, 816, 817, 834, 839, 841, 843], "ζ = 1/4*": [37, 44, 57, 75, 86, 88, 94, 101, 102, 109, 112, 118, 121, 124, 130, 132, 136, 143, 146, 146, 149, 156, 163, 166, 174, 176, 178, 182, 190, 199, 202, 206, 217, 217, 222, 228, 230, 233, 236, 239, 246, 253, 256, 257, 260, 264, 271, 274, 276, 278, 282, 283, 295, 299, 315, 323, 324, 329, 367, 378, 397, 400, 411, 415, 485, 492, 822, 823, 838, 839, 840, 846], "ζ = 1/2": [63, 63, 78, 78, 82, 82, 106, 106, 108, 108, 121, 121, 125, 125, 128, 128, 146, 146, 152, 152, 154, 154, 158, 158, 169, 169, 178, 178, 193, 193, 197, 197, 213, 213, 225, 225, 227, 227, 231, 231, 250, 250, 260, 260, 268, 268, 271, 271, 277, 277, 283, 283, 308, 308, 311, 311, 312, 312, 364, 364, 402, 402, 407, 407, 502, 502, 832, 832, 833, 833, 847, 847]}}, "density_of_states": {"bin_width_cm-1": 50, "percent_of_modes": [2, 10, 15, 16, 15, 16, 7, 4, 4, 2, 0, 0, 0, 0, 0, 0, 8, 0]}, "mean_frequency_cm-1": 271, "mean_frequency_by_element_cm-1": {"Ca": 162, "V": 300, "O": 422, "S": 225}, "debye_temperature_of_the_mean_frequency_K": 520, "widest_gap_cm-1": 313, "branch_groups": [{"branches": 58, "range_cm-1": [0, 355], "kinetic_energy_percent": {"S": 39, "Ca": 31, "V": 16, "O": 14}}, {"branches": 6, "range_cm-1": [361, 419], "kinetic_energy_percent": {"O": 79, "S": 14}}, {"branches": 2, "range_cm-1": [467, 503], "kinetic_energy_percent": {"V": 44, "S": 30, "O": 24}}, {"branches": 6, "range_cm-1": [816, 850], "kinetic_energy_percent": {"O": 74, "V": 25}}], "zero_point_energy_meV_per_atom": 50.4, "vibrational_free_energy_meV_per_atom": {"50 K": 50, "100 K": 48, "200 K": 34, "298 K": 12, "600 K": -97, "1000 K": -298}, "vibrational_entropy_J_per_K_mol_atoms": {"50 K": 2.1, "100 K": 7.5, "200 K": 18.0, "298 K": 26.0, "600 K": 41.8, "1000 K": 54.1}, "isochoric_heat_capacity_J_per_K_mol_atoms": {"50 K": 4.5, "100 K": 11.5, "200 K": 18.5, "298 K": 21.2, "600 K": 23.7, "1000 K": 24.5}, "isochoric_specific_heat_at_298_K_J_per_g_K": 0.637, "mean_on_site_force_constant_N_per_m": {"Ca": 74, "V": 430, "O": 231, "S": 111}, "rms_displacement_along_one_axis_at_298_K_Å": null, "rms_displacement_along_one_axis_at_0_K_Å": null, "rms_displacement_by_axis_at_298_K_Å": null}, "structure": {"cell": {"a": 9.243, "c": 5.791}, "sites": [["Ca", "6c", 0.0582, 0.3765, 0], ["V", "2a", 0, 0, 0.2825], ["V", "2b", "1/3", "2/3", 0.6271], ["O", "6c", 0.1375, 0.5961, 0.7294], ["S", "2b", "1/3", "2/3", 0.2442], ["S", "6c", 0.0331, 0.2273, 0.5329]], "relaxed_in": "r²SCAN", "starting_structure": "a guess, made by putting other elements into another crystal's structure, and relaxing or resizing it with learned potentials"}, "ground_state": {"method": "r²SCAN", "program": "dft", "energy_above_hull_meV_per_atom": 28, "magnetic_order": "ferromagnetic", "kind_of_order_is_decided_in_this_method": false}, "notes_on_the_results": {"notes": ["With so small a gap the electrons are smeared by 0.15 eV, as a metal's are, which can put some of them across it.", "The band gap in r²SCAN is too small for Born charges, so the LO–TO splitting is left out near Γ, and the top of each band of modes may be too low. So may the highest frequency, and any gap between the bands may be too wide or not be real.", "No mode is imaginary at the wavevectors that were calculated. Between them the interpolation dips to 5i cm⁻¹ in a few modes, which is probably its own error. Calculated directly at q = (1/6, 0, 0), where it gave 5i, the lowest mode is 2 cm⁻¹.", "The zone's boundary is listed only where a wave doubles the cell. The softest mode there has 36% of its kinetic energy on Ca, 29% on S, 18% on O and 18% on V, and moves the atoms mostly perpendicular to c.", "The displacements are unsettled and may be far off, and the sums at 50 to 200 K are less sure than the rest, since they rest on the longest waves, which the interpolation makes too soft.", "A mode at Γ or on the zone's boundary is too soft, beside the calculation's noise, to be sure of its frequency or that it's real.", "The forces are those of its calculated ferromagnetic order at 0 K.", "The dispersion's lines are in the reciprocal axes of the conventional cell, and run from Γ up to the wave that doubles the primitive cell. A point with * is interpolated, which is least sure for the lowest branches, and can make a real mode imaginary. The moments make some equivalent directions unlike. Each line is only one of those, and its indices don't say which. Here the interpolation may well make the lowest modes too soft. Without the LO–TO splitting, its longitudinal modes may be too low at ζ = 0, and any interpolated point is less sure.", "The remaining notes are on the crystal's structure and ground state.", "The magnetic order is undecided, since the lowest states are too close to rank with confidence.", "A distortion to a lower symmetry shifts atoms by up to 0.01 Å, which is averaged out in the structure that is given.", "Without a U, the gap in r²SCAN of a compound with moments on an open d shell can be several times too narrow."]}, "run_times": {"this_property": ["r²SCAN single point, 435 runs (spin-polarised): from 82 s (24 atoms, 96 k-points) to 16 min (48 atoms, 128 k-points) on 16 vCPUs, summing to 34 h.", "r²SCAN single point, 36 runs (144 atoms, 24 k-points, spin-polarised): 9.6 to 14 min each on 32 vCPUs (AMD EPYC), summing to 6.8 h.", "phonopy, phonon spectrum and thermal properties from given force constants (24 atoms): 3 s on 4 vCPUs (Intel Xeon).", "phonopy, phonon density of states from given force constants (24 atoms): 3 s on 4 vCPUs (AMD EPYC).", "phonopy, phonon dispersion from given force constants (24 atoms): 3 s on 4 vCPUs (AMD EPYC).", "Together these used 758 vCPU-hours."]}}